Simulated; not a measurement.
{"property": "nucleation of a metal on a surface: a small cluster, flat against heaped", "metal": "Sb", "atoms": 4, "substrate": "Rh(111)", "series": ["Sb clusters on Rh(111), by the number of atoms", "Clusters of 4 atoms on Rh(111), by the metal", "Clusters of 4 Sb atoms, by the substrate"], "slab": "The slab was cut from the bulk crystal, and its lowest 32 atoms are held. Its cell has 64 atoms.", "method": "Plane-wave PAW DFT, with a dipole correction, a 3×3 k-mesh and 0.15 eV of Gaussian smearing, from which the energies are extrapolated to none. PBEsol (cutoff 420 eV) chose the structures. r²SCAN+rVV10 (450 eV) and RPBE (420 eV) relaxed those again wherever they give a value, with no wider search. Each of these has its own lattice constant. In the DFT code each final energy had a search for lower electronic states with collinear spins, which doesn't try every magnetic order. There is no spin–orbit, zero-point or thermal term, and no vibrations were calculated. The free atom is in each method's lowest state, which needn't be the real atom's.", "search": "The learned potentials PET-MAD-S v1.6.0 and PET-OMat-S v1.0.0 (with D3) relaxed 200 random, grown and altered starts, and any that split or came within 4.3 Å of its periodic image was dropped. PBEsol at 420 eV on a 2×2 k-mesh shifted off Γ began to relax 13 of their low structures, and went on with 5, of which 3 had the full settings. A potential also chose some of the relaxations' steps, but every structure here ends on DFT's own forces (at most 0.06 eV/Å, or 0.08 in the other relaxed methods).", "definitions": "A cluster is heaped if an atom sits on top of others, or stands over 1.2 Å above one and clearly further from the slab, so an upright one counts. Any other is called flat, and can be tilted, puckered or even three-dimensional. Either may be a saddle. One under which a bond of the slab has parted counts apart, as reacted. Reactions, alloying and defects weren't searched for. But for their difference, the energies are of the lower of flat and heaped, and a positive binding is a gain.", "known_errors": "This method missed our own marks against measurements. In r²SCAN+rVV10, dimers' binding on metals had a median error of 47% (0.09 eV; always guessing the measured median gives 34%), too strong in 6 of 14, with the right sign in 10 of 11 changes over 0.1 eV. Lone atoms' binding, nearly all on metals, had a median error of 26% (0.53 eV; always guessing the measured median gives 15%), too strong in 21 of 26, with the right sign in 48 of 62 changes over 0.1 eV. Whether the flat cluster of six is the lower gave the observed wetting in 50 of 59 pairs, and wrongly said 'wets' in 9 and 'does not wet' in 0, while guessing that metals alone are wetted gets 50. No nitride, silica or passivated face was among these. A search of twice the effort from another seed, on 25 random pairs of this sort, ended over 0.1 eV lower for 8 of 129 structures and as much higher for 1 (by at most 1.2 eV, or 11% of that one's binding against free atoms). It found 6 forms that the first hadn't, and missed 3. With a denser mesh (and a metal one layer thicker) or a wider sheet, the binding per atom of 12 clusters of four against free atoms moved by at most 0.09 eV (2%). Heaped less flat moved by at most 0.11 eV (10% of its mean size), but for one case whose new search missed the lowest heap, by 2.0 eV.", "doubts": ["Some of these results are doubtful; see the notes after them."], "energies_eV": {"heaped less flat, for the whole cluster (positive if flat is lower)": {"PBEsol": 3.12, "r²SCAN+rVV10": 3.16, "RPBE": 2.71}, "binding per atom, against lone adatoms": {"PBEsol": -0.03, "r²SCAN+rVV10": -0.04, "RPBE": -0.06}, "binding of the last atom, against a lone adatom": {"PBEsol": -0.12, "r²SCAN+rVV10": -0.13, "RPBE": -0.16}, "binding per atom, against free atoms": {"PBEsol": 4.97, "r²SCAN+rVV10": 4.73, "RPBE": 3.92}, "binding against two clusters, of 2 and 2 atoms": {"PBEsol": -0.17, "r²SCAN+rVV10": -0.16, "RPBE": -0.21}}, "agreement_on_the_sign": {"heaped less flat, for the whole cluster (positive if flat is lower)": "all 3 methods agree", "binding per atom, against lone adatoms": "too close to tell, as a value is within 0.04 eV of zero"}, "structures_in_PBEsol": {"surface_cell_ang": [[10.69, 0.0], [5.35, 9.26]], "flat": {"shape": "planar", "raised_atoms": 0, "distances_between_neighbours_ang": [3.15, 3.34, 3.37], "each_atom's_nearest_in_the_slab_ang": ["Rh 2.53, Rh 2.62, Rh 2.65", "Rh 2.55, Rh 2.60, Rh 2.62", "Rh 2.54, Rh 2.55, Rh 2.65", "Rh 2.53, Rh 2.56, Rh 2.69"], "heights_over_the_clean_slab's_highest_atom_but_H_ang": [2.15, 2.15, 2.09, 2.11], "largest_move_of_a_slab_atom_but_H_ang": 0.15, "bader_charge_e": 1.62, "atoms'_Hirshfeld_moments_muB": [0.0, 0.0, 0.0, 0.0], "moment_of_the_cell_muB": 0.0, "work_function_eV": 4.52, "binding_within_the_cluster_lifted_off_and_frozen_eV": 4.56, "binding_of_that_frozen_cluster_to_the_slab_eV": 15.32, "distance_to_its_periodic_image_ang": 5.0, "atoms_from_its_middle_ang": ["Sb -1.56 2.11 0.03", "Sb -1.51 -1.23 0.02", "Sb 1.49 -2.76 -0.03", "Sb 1.58 1.88 -0.01"], "nearest_slab_atoms_ang": ["Rh 2.69 2.78 -2.10", "Rh -2.77 2.76 -2.10", "Rh 2.69 -1.86 -2.09", "Rh -2.76 -1.92 -2.09", "Rh 1.28 -4.25 -2.09", "Rh 1.32 0.40 -2.09", "Rh -0.04 -1.90 -2.02", "Rh -1.39 0.42 -2.01", "Rh -0.02 2.78 -1.99"]}, "heaped": {"shape": "three-dimensional", "raised_atoms": 1, "distances_between_neighbours_ang": [2.76, 2.77, 3.43, 3.44], "each_atom's_nearest_in_the_slab_ang": ["Rh 2.55, Rh 2.56, Rh 2.66", "Rh 2.55, Rh 2.61, Rh 2.63", "Rh 2.54, Rh 2.55, Rh 2.65", "Rh 4.16"], "heights_over_the_clean_slab's_highest_atom_but_H_ang": [2.1, 2.15, 2.09, 4.28], "largest_move_of_a_slab_atom_but_H_ang": 0.14, "bader_charge_e": 1.13, "atoms'_Hirshfeld_moments_muB": [0.0, 0.0, 0.0, 0.0], "moment_of_the_cell_muB": 0.0, "work_function_eV": 4.54, "binding_within_the_cluster_lifted_off_and_frozen_eV": 6.52, "binding_of_that_frozen_cluster_to_the_slab_eV": 10.24, "distance_to_its_periodic_image_ang": 4.9, "atoms_from_its_middle_ang": ["Sb -0.71 2.53 -0.56", "Sb -0.88 -0.91 -0.50", "Sb 2.18 -2.46 -0.56", "Sb -0.59 0.83 1.62"], "nearest_slab_atoms_ang": ["Rh 3.34 -1.53 -2.62", "Rh 1.93 -3.94 -2.62", "Rh 0.68 3.09 -2.62", "Rh -2.12 -1.60 -2.62", "Rh -2.13 3.07 -2.61", "Rh 0.63 -1.57 -2.52", "Rh -0.74 0.75 -2.54"]}}, "lone_adatom": {"binding_against_the_free_atom_eV": {"PBEsol": 5.0, "r²SCAN+rVV10": 4.77, "RPBE": 3.98}, "in_PBEsol": {"each_atom's_nearest_in_the_slab_ang": ["Rh 2.56, Rh 2.56, Rh 2.56"], "heights_over_the_clean_slab's_highest_atom_but_H_ang": [2.05], "largest_move_of_a_slab_atom_but_H_ang": 0.08, "bader_charge_e": 0.47, "atoms'_Hirshfeld_moments_muB": [0.0], "moment_of_the_cell_muB": 0.0, "work_function_eV": 5.01}}, "free_atom's_unpaired_electrons": {"PBEsol": 3.0, "r²SCAN+rVV10": 3.0, "RPBE": 3.0}, "clean_slab_in_PBEsol": {"work_function_eV": 5.29}, "other_runs": "Those of the lone adatom, the clean slab and the other references are in this pair's record of two atoms, and each smaller cluster's in its own.", "notes_on_the_results": {"doubts": ["The program questioned the state or energy of the flat cluster of 3 in r²SCAN+rVV10 (lower_energy_magnetic_state), the flat cluster in r²SCAN+rVV10 (unconfirmed_state) and the heaped cluster in r²SCAN+rVV10 (lower_energy_magnetic_state).", "The clean slab is magnetic in r²SCAN+rVV10, which may be an artefact, and the energies there include whatever of that magnetism the metal quenches."]}, "run_times": ["search for a cluster's structures on the learned potential PET-MAD-S v1.6.0 (68 atoms): 515 s on 8 vCPUs (AMD EPYC).", "search for a cluster's structures on the learned potential PET-OMat-S v1.0.0 (68 atoms): 285 s on 8 vCPUs (AMD EPYC).", "PBEsol points of a first look at a cluster (first steps chosen on PET-MAD-S v1.6.0, corrected to them), in the DFT code, 8 runs (68 atoms): 17 to 24 s each on one H100.", "PBEsol points of a first look at a cluster (first steps chosen on PET-OMat-S v1.0.0, corrected to them), in the DFT code, 5 runs (68 atoms): 15 to 28 s each on one H100.", "PBEsol points that relax a cluster, with the search for lower states (first steps chosen on PET-MAD-S v1.6.0, corrected to them), in the DFT code, 3 runs (68 atoms): 27 to 34 s each on one H100.", "r²SCAN+rVV10 points that relax a cluster, with the search for lower states (first steps chosen on PET-MAD-S v1.6.0, corrected to them), in the DFT code, 2 runs (68 atoms): 51 to 117 s each on one H100.", "RPBE points that relax a cluster, with the search for lower states (first steps chosen on PET-MAD-S v1.6.0, corrected to them), in the DFT code, 2 runs (68 atoms): 30 to 31 s each on one H100.", "PBEsol single points of a cluster lifted off its slab, with the search for lower states, in the DFT code, 2 runs (4 atoms): 10 to 11 s each on one H100."]}